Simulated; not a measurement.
{"formula": "Nb8Pt", "space_group": "I4/mmm", "property": "plasma frequency and Fermi velocity", "method": {"name": "r²SCAN", "program": "The DFT code and BoltzTraP2 26.3.1", "known_error": "In our tests on 28 metals, its plasma frequencies missed the measured ones by 13% in the median and were mostly too high, most of all in the magnets Fe and FeSn, at 1.7 and 2.6 times the measured."}, "notes": ["BoltzTraP2 interpolated the bands from 6591 irreducible k-points. The sums over the Fermi surface are at 300 K, without spin–orbit coupling. The plasma frequency is Drude's, unscreened. All electrons are taken to have one mean free path λ, which isn't calculated. Correlations that make electrons heavier are left out."], "structure": {"cell": {"a": 9.718, "c": 3.363}, "sites": [["Nb", "8h", 0.3339, 0.3339, 0], ["Nb", "8i", 0.3304, 0, 0], ["Pt", "2a", 0, 0, 0]], "relaxed_in": "r²SCAN", "starting_structure": "a guess, made by putting other elements into a known structure and scaling its cell"}, "values": {"plasma_frequency_eV": 5.17, "rms_fermi_velocity_1e5_m_per_s": 4.74, "resistivity_times_mean_free_path_1e-16_ohm_m2": 9.58, "lowest_plasma_frequency_eV": 4.76, "highest_plasma_frequency_eV": 5.9, "resistivity_times_mean_free_path_along_best_axis_1e-16_ohm_m2": 7.33, "resistivity_times_mean_free_path_along_worst_axis_1e-16_ohm_m2": 11.3}, "ground_state": {"method": "r²SCAN", "program": "dft", "energy_above_hull_meV_per_atom": 16, "magnetic_order": "none"}, "notes_on_the_results": {"notes": ["The plasma frequency is 4.76 eV in the ab plane and 5.90 along c, with a root mean square of 5.17. On their own k-mesh, these sums have 0.80 states per eV and atom at the Fermi level.", "The resistivity times λ is 11.3 × 10⁻¹⁶ Ω m² in the ab plane and 7.33 along c, with a harmonic mean of 9.58."]}, "run_times": {"this_property": ["r²SCAN single point with band energies (9 atoms, 375 k-points, bands at 78 k-points): 18 s on 4 vCPUs (AMD EPYC).", "r²SCAN single point with band energies, 15 runs (9 atoms, 375 k-points): from 9 s (bands at 134 k-points) to 26 s (bands at 1,318 k-points) on 16 vCPUs (AMD EPYC), summing to 4.5 min.", "BoltzTraP2, band interpolation and Boltzmann transport, 5 runs (9 atoms, 9 bands): from 7 s (134 irreducible k-points) to 67 s (2,418 irreducible k-points) on 4 vCPUs (AMD EPYC), summing to 1.8 min.", "BoltzTraP2, band interpolation and Boltzmann transport (9 atoms, 9 bands, 6,591 irreducible k-points): 6.4 min on 32 vCPUs (AMD EPYC).", "Together these used 4.8 vCPU-hours."]}}